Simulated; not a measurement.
{"material": "R-3m LiPb(11-20) on Ia-3 In₂O₃(110)", "family": "metals on semiconductors and insulators", "design": {"substrate": "In2O3", "film": "LiPb", "fit": 1}, "method": "One abrupt interface between two stoichiometric slabs in vacuum, at 0 K, with the film strained to the substrate. Indices are on the axes of each space group's standard setting. Each crystal was relaxed beforehand in r²SCAN+rVV10 in VASP. The learned potential PET-MAD ranked its faces and endings, and with D3 chose the arrangement, and but for magnetic metals and some other magnets set the film's thinning and inner displacements and each slab's far face, which DFT holds as they are. r²SCAN+rVV10 in our DFT code (PAW, 480 eV, dipole correction) relaxed up to 6 Å on each side of the interface, and the same atoms of each slab alone, for up to three pairs of endings. The values are those of the pair with the highest work of separation less the cost of its two cuts, which is the potential's less what the bare slabs gain in DFT. Band edges are those of the unstrained bulk crystals in HSE06, plus any spin–orbit shift from r²SCAN in VASP, lined up by the atoms' potentials in each slab's middle, and followed to the interface along any field there.", "check_against_measurements": {"summary": "The barriers were compared with published measurements on 249 pairs, whatever face was measured and with a pair's two barriers related by its measured gap, and were 0.45 eV off for electrons and 0.53 for holes (root mean square), with the largest misses on wide gaps. Their differences between two substrates under one metal beat predicting none, though for electrons only narrowly without the gaps of over 5 eV, but those between two metals on one substrate didn't: they were 0.44 eV off against 0.38, though 70% of those measured at 0.2 eV or more had the right sign. The works were compared with those of 62 pairs, mostly from liquid drops on ceramics or glass and then raised by 28% (the median by which the solid metals' calculated surface energies exceed their liquids' measured surface tensions), and were 0.76 J/m² too high on average, most of all on nitrides, SiC and diamond, and their differences were worse than predicting none (1.04 against 0.54 J/m²). The dipole is unchecked. Where two metals' barriers were calculated to differ by 0.65 eV or more, the measured difference was typically a third of that, so a ranking of metals is the calculation's, and may not hold in real contacts. The 25 electron barriers that were calculated at 0.6 eV or less, with 1.5 eV or more for holes, were 0.5 eV too low on average. About a fifth of the library was added after this comparison: most of its magnets, ordered alloys and semimetals, every crystal of over 24 atoms, and those with Pr, Nd or a noble gas. Eleven electron barriers with those metals, seven of them Cr's, were then 0.77 eV off, or 0.43 without Cr on BN, which was 2.2 eV too low. Three more were stopped unfinished.", "properties": {"electron barrier": {"bar": "missed, with an error in a change of substrate of 0.63 eV, against a bar of 0.40 and 1.31 for predicting no change", "least_change_taken_as_resolved": "0.65 eV"}, "hole barrier": {"bar": "missed, with an error in a change of substrate of 0.80 eV, against a bar of 0.40 and 1.71 for predicting no change", "least_change_taken_as_resolved": "0.8 eV"}}, "failed": {"a barrier's change between two metals on one substrate": "an error of 0.44 eV, against a bar of 0.40 and 0.38 for predicting no change", "work of separation": "an error in a change of 1.04 J/m², against a bar of 0.45 and 0.54 for predicting no change"}}, "known_limit": "Against measurements of liquid metals on crystals with a gap, this method's works of separation did worse than predicting no change. They are those of ideal, clean faces, and can be many times the measured ones, above all on diamond, SiC and nitrides.", "warnings": ["Only those faces of In₂O₃ that have small cells were tried, so it may have one of lower energy.", "Nothing tests how far the two crystals would react in time, or whether this interface could be grown. Other faces, endings or oxygen contents can give very different values."], "caution": "Some of these results are doubtful; see the notes after them.", "substrate": {"formula": "In2O3", "space_group": "Ia-3", "lattice_lengths_A": [10.15, 10.15, 10.15], "face": "(110)", "cells_in_the_ending": 1, "outer_planes_before_relaxing": "In₃O₃, InO₃ at 0.4 Å, InO₃ at 1.8 Å, In₃O₂ at 2.1 Å", "on_the_relaxed_bare_face": "each element's outermost atom lies at a depth of 0.0 Å for O and 0.2 Å for In", "hse06_gap_eV": 2.6, "r2scan_rvv10_gap_without_spin_orbit_coupling_eV": 1.61, "spin_orbit_coupling_included": true, "bare_ionisation_energy_eV": 7.11, "bare_electron_affinity_eV": 4.51}, "film": {"formula": "LiPb", "space_group": "R-3m", "lattice_lengths_A": [4.973, 4.973, 6.115], "face": "(11-20)", "cells_in_the_ending": 1, "outer_planes_before_relaxing": "LiPb, LiPb at 2.5 Å", "on_the_relaxed_bare_face": "each element's outermost atom lies at a depth of 0.0 Å for Li and 0.0 Å for Pb", "note": "The lattice lengths are the unstrained crystal's, and the bare levels the strained film's.", "bare_work_function_eV": 3.87}, "fit": "4 cells of LiPb(11-20) on 1 of In₂O₃(110), with [1-10-4] along [1-1-1], in 72.9 Å² and 160 atoms; the film is strained by +2.1% and +1.6% in the plane and −2.0% along its normal", "values": {"electron_barrier_eV": -0.13, "hole_barrier_eV": 2.73, "work_of_separation_J_per_m2": 1.78, "shortest_distance_across_A": 1.81, "interface_dipole_eV": -0.51}, "standard_errors": {"work_of_separation_J_per_m2": 0.02, "electron_barrier_eV": 0.2, "hole_barrier_eV": 0.2, "interface_dipole_eV": 0.2}, "definitions": {"electron_barrier_eV": "The substrate's conduction edge less the Fermi level.", "hole_barrier_eV": "The Fermi level less the substrate's valence edge.", "work_of_separation_J_per_m2": "The energy to part the interface into two relaxed slabs, with the film still strained.", "shortest_distance_across_A": "The shortest distance between an atom of the substrate and one of the film.", "interface_dipole_eV": "How far joining raises the film's levels against the substrate's, from where a common vacuum level puts them.", "standard_errors": "Rough allowances for tied endings, a field in a slab, charge in r²SCAN's bands or a semimetal's gap on the k-mesh. They aren't statistical, and leave out the method's own error."}, "search": ["the learned potential PET-MAD, with D3's dispersion, relaxed 32 placings of 2 pairs of endings, and has a work of separation of 1.83 J/m² for this one", "In₂O₃ ends, before relaxing and in one cell of its face, in In₃O₃, InO₃ at 0.4 Å, InO₃ at 1.8 Å, In₃O₂ at 2.1 Å", "LiPb ends, before relaxing and in one cell of its face, in LiPb, LiPb at 2.5 Å"], "other_endings": ["in the same DFT with In₂O₃ ending in InO₃, In₃O₂ at 0.4 Å, O at 0.6 Å, In₃O₃ at 2.0 Å, which ranks 0.03 J/m² behind: electron barrier −0.15 eV, hole barrier 2.75 eV, dipole −0.52 eV and work of separation 1.74 J/m², with a bare ionisation energy of 7.15 eV for In₂O₃ and Li–O nearest across (its joined cell's furthest atom, of Li, moved 1.53 Å; less sure, for charge in r²SCAN's own bands, a negative barrier and a rearranged joined cell)", "another pair of endings ties with the first, in this ranking or in the potential's alone, so its values could have come first"], "bonding": "shortest distance across 1.81 Å (Li–O, the film's atom first); contacts within 1.17 times their covalent radii and 0.7 Å of both atoms' shortest: Li–O 8.2 per nm² at 1.81–1.89 Å, Pb–In 5.5 per nm² at 2.90–3.15 Å", "structure": {"cell_A": [[8.79, 0.0, 0.0], [-2.93, 8.288, 0.0], [0.0, 0.0, 46.08]], "symbols": "O O In O In In O In O O In O O O In In O O O In O O In O In In O In O O In O O O In In O O O In O O In O In In O In O O In O O O In In O O O In O O In O In In O In O O In O O O In In O O O In O O In O In In O In O O In O O O In In O O O In O O In O In In O In O O In O O O In In O O O In Li Pb Li Pb Li Pb Li Pb Li Pb Li Pb Li Pb Li Pb Li Pb Li Pb Li Pb Li Pb Li Pb Li Pb Li Pb Li Pb Li Pb Li Pb Li Pb Li Pb", "substrate_atoms": 120, "positions_from_the_learned_potential_A": [[5.24, 4.04, 6.83], [7.97, 2.08, 6.89], [1.26, 2.32, 7.13], [2.67, 6.65, 7.06], [1.46, 8.29, 7.24], [-1.46, 4.17, 7.25], [3.27, 1.74, 7.06], [4.65, 6.02, 7.42], [-2.01, 6.25, 7.36], [0.71, 4.32, 7.34], [4.57, 2.97, 8.57], [0.42, 7.23, 8.76], [0.98, 1.2, 8.85], [5.42, 0.96, 8.82], [7.53, 1.32, 8.91], [1.67, 5.47, 8.83], [4.9, 7.5, 9.06], [6.7, 3.36, 9.14], [3.73, 4.88, 9.06], [-1.68, 7.34, 9.15], [0.86, 4.14, 10.35], [3.62, 2.29, 10.41], [4.19, 0.14, 10.49], [6.53, 5.86, 10.66], [1.47, 2.06, 10.75], [4.38, 6.21, 10.72], [2.23, 6.55, 10.75], [-1.25, 4.0, 10.97], [8.11, 1.84, 10.98], [-0.83, 8.26, 11.04], [1.66, 5.04, 12.26], [5.01, 7.53, 12.33], [5.01, 0.75, 12.34], [3.89, 4.94, 12.4], [4.2, 2.83, 12.5], [-1.66, 6.97, 12.5], [6.29, 3.24, 12.6], [1.97, 2.9, 12.66], [-0.43, 5.16, 12.66], [7.13, 1.17, 12.74], [-0.69, 8.17, 13.97], [1.97, 6.18, 14.03], [4.2, 6.35, 14.05], [-0.43, 2.22, 14.23], [-1.47, 4.14, 14.29], [4.4, 0.0, 14.29], [6.29, 6.06, 14.36], [1.66, 1.93, 14.53], [3.89, 2.11, 14.55], [6.55, 0.11, 14.62], [-1.27, 7.11, 15.85], [6.29, 3.13, 15.92], [3.89, 5.39, 15.93], [-0.43, 5.05, 15.99], [1.66, 5.46, 16.09], [7.52, 1.31, 16.09], [1.97, 3.35, 16.19], [0.85, 7.53, 16.25], [0.85, 0.76, 16.25], [4.2, 3.25, 16.33], [3.78, 8.29, 17.56], [-2.24, 6.44, 17.62], [7.13, 4.28, 17.64], [3.62, 1.74, 17.82], [4.4, 6.22, 17.88], [1.47, 2.07, 17.88], [-0.69, 2.41, 17.94], [1.66, 8.15, 18.12], [2.24, 5.99, 18.14], [5.01, 4.15, 18.2], [7.52, 0.9, 19.43], [2.08, 3.39, 19.51], [-0.85, 4.9, 19.52], [0.96, 0.79, 19.58], [-1.66, 6.97, 19.67], [4.2, 2.83, 19.67], [0.43, 7.38, 19.77], [4.9, 7.04, 19.83], [5.43, 1.02, 19.84], [1.27, 5.32, 19.92], [5.17, 4.03, 21.15], [7.83, 2.04, 21.21], [1.27, 2.21, 21.23], [2.5, 6.37, 21.41], [4.4, 0.0, 21.47], [-1.47, 4.14, 21.47], [3.36, 1.92, 21.53], [4.59, 6.08, 21.71], [-1.97, 6.25, 21.73], [0.69, 4.26, 21.79], [4.59, 2.97, 22.99], [0.43, 7.28, 23.12], [0.97, 1.23, 23.12], [5.43, 0.9, 23.17], [7.52, 1.31, 23.22], [1.66, 5.46, 23.24], [4.9, 7.49, 23.38], [6.71, 3.39, 23.42], [3.78, 4.9, 23.44], [-1.66, 7.39, 23.48], [0.85, 4.12, 24.73], [3.61, 2.28, 24.76], [4.2, 0.14, 24.81], [6.54, 5.91, 25.0], [1.47, 2.06, 25.06], [4.38, 6.22, 25.05], [2.22, 6.56, 25.14], [-1.26, 4.02, 25.25], [8.11, 1.82, 25.29], [2.1, 0.01, 25.44], [1.66, 4.97, 26.57], [4.97, 7.46, 26.79], [4.95, 0.78, 26.76], [3.8, 4.93, 26.69], [4.2, 2.87, 26.74], [-1.67, 7.0, 26.81], [6.32, 3.24, 26.85], [1.98, 2.82, 27.04], [-0.41, 5.21, 27.02], [7.06, 1.14, 26.96], [4.51, 0.21, 39.24], [-1.35, 7.46, 39.25], [0.12, 6.42, 36.76], [3.05, 1.24, 36.84], [4.52, 0.2, 34.35], [-1.34, 7.45, 34.35], [0.14, 6.53, 32.06], [3.02, 1.38, 31.83], [4.37, 0.1, 28.33], [-1.17, 7.45, 29.69], [1.58, 2.28, 39.24], [7.44, 1.24, 39.25], [0.12, 0.21, 36.76], [0.12, 3.31, 36.84], [1.59, 2.27, 34.35], [7.45, 1.24, 34.35], [0.19, 0.25, 31.94], [0.25, 3.44, 31.69], [1.57, 2.28, 28.71], [7.35, 1.35, 29.84], [4.51, 6.42, 39.24], [1.58, 5.39, 39.25], [3.05, 4.35, 36.76], [3.05, 7.46, 36.84], [4.52, 6.42, 34.35], [1.59, 5.38, 34.35], [3.08, 4.41, 31.91], [3.17, 7.42, 31.78], [4.26, 6.19, 27.97], [1.49, 5.71, 29.64], [-1.35, 4.35, 39.24], [4.51, 3.31, 39.25], [5.98, 2.28, 36.76], [5.98, 5.39, 36.84], [-1.34, 4.35, 34.35], [4.52, 3.31, 34.35], [6.07, 2.33, 32.15], [5.93, 5.43, 31.66], [-1.46, 4.14, 28.14], [4.67, 3.06, 29.77]], "relaxed_positions_A": [[5.24, 4.04, 6.83], [7.97, 2.08, 6.89], [1.26, 2.32, 7.13], [2.67, 6.65, 7.06], [1.46, 8.29, 7.24], [-1.46, 4.17, 7.25], [3.27, 1.74, 7.06], [4.65, 6.02, 7.42], [-2.01, 6.25, 7.36], [0.71, 4.32, 7.34], [4.57, 2.97, 8.57], [0.42, 7.23, 8.76], [0.98, 1.2, 8.85], [5.42, 0.96, 8.82], [7.53, 1.32, 8.91], [1.67, 5.47, 8.83], [4.9, 7.5, 9.06], [6.7, 3.36, 9.14], [3.73, 4.88, 9.06], [-1.68, 7.34, 9.15], [0.86, 4.14, 10.35], [3.62, 2.29, 10.41], [4.19, 0.14, 10.49], [6.53, 5.86, 10.66], [1.47, 2.06, 10.75], [4.38, 6.21, 10.72], [2.23, 6.55, 10.75], [-1.25, 4.0, 10.97], [8.11, 1.84, 10.98], [-0.83, 8.26, 11.04], [1.66, 5.04, 12.26], [5.01, 7.53, 12.33], [5.01, 0.75, 12.34], [3.89, 4.94, 12.4], [4.2, 2.83, 12.5], [-1.66, 6.97, 12.5], [6.29, 3.24, 12.6], [1.97, 2.9, 12.66], [-0.43, 5.16, 12.66], [7.13, 1.17, 12.74], [-0.69, 8.17, 13.97], [1.97, 6.18, 14.03], [4.2, 6.35, 14.05], [-0.43, 2.22, 14.23], [-1.47, 4.14, 14.29], [4.4, 0.0, 14.29], [6.29, 6.06, 14.36], [1.66, 1.93, 14.53], [3.89, 2.11, 14.55], [6.55, 0.11, 14.62], [-1.27, 7.11, 15.85], [6.29, 3.13, 15.92], [3.89, 5.39, 15.93], [-0.43, 5.05, 15.99], [1.66, 5.46, 16.09], [7.52, 1.31, 16.09], [1.97, 3.35, 16.19], [0.85, 7.53, 16.25], [0.85, 0.76, 16.25], [4.2, 3.25, 16.33], [3.78, 8.29, 17.56], [-2.24, 6.44, 17.62], [7.13, 4.28, 17.64], [3.62, 1.74, 17.82], [4.4, 6.22, 17.88], [1.47, 2.07, 17.88], [-0.69, 2.41, 17.94], [1.66, 8.15, 18.12], [2.24, 5.99, 18.14], [5.01, 4.15, 18.2], [7.52, 0.9, 19.43], [2.08, 3.39, 19.51], [-0.85, 4.9, 19.52], [0.96, 0.79, 19.58], [-1.66, 6.97, 19.67], [4.2, 2.83, 19.67], [0.43, 7.38, 19.77], [4.9, 7.04, 19.83], [5.43, 1.02, 19.84], [1.27, 5.32, 19.92], [5.17, 4.03, 21.15], [7.83, 2.04, 21.21], [1.27, 2.21, 21.23], [2.5, 6.37, 21.41], [4.4, 0.0, 21.47], [-1.47, 4.14, 21.47], [3.36, 1.92, 21.53], [4.59, 6.08, 21.71], [-1.97, 6.25, 21.73], [0.69, 4.26, 21.79], [4.59, 2.97, 23.01], [0.42, 7.28, 23.1], [0.96, 1.23, 23.1], [5.43, 0.9, 23.16], [7.52, 1.31, 23.24], [1.66, 5.46, 23.26], [4.9, 7.49, 23.36], [6.72, 3.39, 23.41], [3.78, 4.9, 23.42], [-1.67, 7.39, 23.49], [0.86, 4.12, 24.72], [3.61, 2.27, 24.76], [4.2, 0.14, 24.82], [6.54, 5.91, 24.99], [1.46, 2.05, 25.07], [4.37, 6.22, 25.05], [2.21, 6.55, 25.12], [-1.27, 4.02, 25.26], [8.11, 1.81, 25.29], [2.09, 0.0, 25.41], [1.64, 4.96, 26.59], [4.96, 7.45, 26.76], [4.95, 0.76, 26.76], [3.79, 4.92, 26.67], [4.19, 2.86, 26.76], [-1.68, 7.0, 26.82], [6.3, 3.24, 26.83], [1.98, 2.8, 27.04], [-0.43, 5.19, 26.99], [7.06, 1.14, 26.98], [4.5, 0.2, 39.23], [-1.36, 7.45, 39.24], [0.11, 6.42, 36.75], [3.04, 1.24, 36.83], [4.5, 0.2, 34.34], [-1.36, 7.45, 34.34], [0.16, 6.54, 32.04], [3.09, 1.38, 31.79], [4.39, 0.1, 28.36], [-1.22, 7.43, 29.71], [1.57, 2.27, 39.23], [7.43, 1.24, 39.24], [0.11, 0.2, 36.75], [0.11, 3.31, 36.83], [1.57, 2.27, 34.34], [7.43, 1.23, 34.34], [0.22, 0.28, 31.98], [0.25, 3.45, 31.69], [1.57, 2.29, 28.72], [7.41, 1.38, 29.86], [4.5, 6.42, 39.23], [1.57, 5.38, 39.24], [3.04, 4.35, 36.75], [3.04, 7.45, 36.83], [4.5, 6.41, 34.34], [1.57, 5.38, 34.34], [3.1, 4.45, 31.96], [3.14, 7.48, 31.74], [4.26, 6.18, 27.96], [1.54, 5.63, 29.67], [-1.36, 4.34, 39.23], [4.5, 3.31, 39.24], [5.97, 2.27, 36.75], [5.97, 5.38, 36.83], [-1.36, 4.34, 34.34], [4.5, 3.3, 34.34], [6.06, 2.36, 32.11], [5.96, 5.45, 31.65], [-1.48, 4.14, 28.13], [4.65, 3.17, 29.78]], "largest_force_eV_per_A": 0.024}, "notes_on_the_results": {"warnings": ["The Fermi level has reached r²SCAN's own conduction band, whose carriers hold it back, so the barriers are less sure. The edges are read just behind the relaxed atoms.", "A negative barrier's size isn't reliable, since the edges were corrected after the charge had settled, and the k-mesh misses the band's extremum. It means that there is little or no barrier, and that the other is about the gap.", "The joined cell has rearranged, moving an atom of Li in LiPb by 1.6 Å, and another search could end elsewhere.", "The crystals have begun to react or mix, and the values include that. These atoms have lost at least half of their shortest bonds to their own crystal, and are bonded to the other: 1 Li of LiPb (from Pb to O)."]}, "run_times": ["structure search with the learned potential PET-MAD and D3 (160 atoms): 412 s on 16 vCPUs (AMD EPYC).", "r²SCAN+rVV10 potentials and edges of a bulk crystal in our DFT code (40 atoms): 42 s on 16 vCPUs (Intel Xeon).", "HSE06 band edges of a bulk crystal in our DFT code (40 atoms): 15 s on 60 vCPUs (AMD EPYC).", "r²SCAN+rVV10 relaxation of a slab in our DFT code, 5 runs (40 to 160 atoms): 44 to 585 s each on 16 vCPUs (AMD EPYC, Intel Xeon).", "r²SCAN+rVV10 single point of a slab in our DFT code, 5 runs (40 to 160 atoms): 20 to 230 s each on 16 vCPUs (AMD EPYC, Intel Xeon)."]}